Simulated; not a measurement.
{"property": "binding of a point defect to a dislocation", "host": "Mo", "host_structure": "bcc", "dislocation": "1/2⟨111⟩ 71° mixed dislocation", "burgers_vector": "1/2⟨111⟩, 2.71 Å long", "line": "⟨111⟩", "glide_plane": "{110}", "defect": "interstitial Mo", "series": ["Interstitials at the 1/2⟨111⟩ 71° mixed dislocation in Mo, by defect", "Interstitial Mo at the dislocations of Mo, by dislocation", "Interstitial Mo at the 1/2⟨111⟩ 71° mixed dislocation in bcc elements, by host"], "definition": "The defect's energy in the perfect crystal less that at its best place found at the core, each over the same cell without it, so that a positive value means attraction. The defect is defined by the atoms added and removed, and may take any shape.", "cell": "A periodic cell of 609 atoms, 8.1 Å long along the line, has two straight dislocations of opposite sign. Each lies 22 Å from the nearest other, and the cell was strained to cancel its mean normal stresses across the line, which leaves shear stresses of up to 0.6 GPa. One dislocation takes the defect.", "method": "Plane-wave PAW DFT in our DFT code, at 0 K, with no vibrations or spin–orbit coupling. Every run has a cutoff of 330 eV (the middle of its fade, and below the program's default for many elements) and Gaussian smearing of 0.25 eV. PBEsol relaxed the structures, at its own lattice. The values in r²SCAN and RPBE are single points on those, scaled to each one's own volume. Each supercell's energy follows our DFT code's search for lower electronic states, magnetic ones included. The reference is a perfect supercell of 216 atoms with the same length along the line. Forces are under 0.02 eV/Å, with the atoms over 11 Å across the line from the defect held, on a 1×1×2 k-mesh that is shifted by a quarter step. Half-shifted meshes of 2×2×8 and 3×3×8 in the two cells, run from the same moments with no new search, change PBEsol's binding by +0.12 eV, which is added to each method's value. They also decide between places within 0.08 eV.", "search": "At the core the learned potential PET-MAD made 96 relaxations, from unlike hollows and other places and from random leaps. DFT relaxed 2 structures: the lowest of those. The perfect crystal was searched likewise, with 4 in DFT.", "known_errors": "This kind of calculation narrowly missed its check against measurements. r²SCAN gave 9 of 13 bindings within a factor of 1.5 (median error 18%), while H in Al, N in Fe, O in Ta and Ag in Al were 36 to 70% too weak. Differences between like cases had 13 of 16 signs right, but a median error of 53%, where 50% was allowed. That covers only the hosts Al, Fe, Ni, Cu, Ag, Ta and W. In a test with embedded-atom potentials, this cell bound a vacancy 9% more strongly in W and 9% more strongly in Fe than a cell over twice as wide. In 5 DFT repeats, a line at least half as long again changed the binding by 0.015 eV (3%) on average. In 11 random cases, a search twice as wide and from another seed changed none by over 0.03 eV (3%). On nine bindings in Al, Cu, Mo and W, eight of them in smaller cells, r²SCAN in VASP differed by 0.012 eV (2%) on average, and by at most 0.035 eV (9%). On 27 in Al, Nb and Ta it differed by 0.029 eV (4%) on average, and most for Fe, whose moments differed too: by 0.12 eV (14%) in Ta, and by 0.23 eV in Nb, where our DFT code found no binding. In 58 tests of r²SCAN, PBEsol and RPBE on small cells, these settings gave forces within 0.5% of those at 600 eV with the default cores.", "doubts": ["Some of these results are doubtful; see the notes after them."], "binding_energy_eV": {"PBEsol": 6.85, "r²SCAN": 6.92, "RPBE": 6.52}, "agreement": "All find attraction. They span 0.40 eV, or 6% of their mean size.", "structures_in_PBEsol": {"about": "Of the main states. Atoms are given in Å from the middle of the defect, with z along the line, and at the core y normal to {110}. The crystal's nearest neighbours are 2.71 Å apart. An interstitial's clean site is the six nearest atoms of the clean cell.", "clean_core": {"atoms_unlike_the_crystal's_by_common_neighbour_analysis_in_2.71_ang_of_line": {"other": 4}}, "at_the_core": {"ang_from_the_core's_middle": 1.7, "side": "away from the extra half-plane (stretched)", "clean_site's_Voronoi_volume_percent_over_the_crystal's": 10.6, "nearest_atoms": "a central Mo with 9 Mo at 2.38–3.03 Å", "host_atoms_that_moved_over_0.3_bonds": 1, "moment_added_to_the_cell_muB": 0.0, "atoms": ["Mo 0.04 0.00 0.02", "Mo -2.22 0.02 -0.74", "Mo 2.31 0.07 0.84", "Mo 0.18 2.32 -1.29", "Mo -1.12 -2.24 1.00", "Mo 1.28 -2.23 -0.89", "Mo 0.20 2.28 1.47", "Mo -1.58 0.15 2.25", "Mo 1.93 0.19 -2.03", "Mo -1.09 -2.22 -1.71", "Mo 1.24 -2.17 1.82", "Mo -0.92 0.18 -3.11", "Mo -2.67 2.34 0.46", "Mo 3.00 2.39 -0.25", "Mo 1.83 0.18 3.47"]}, "in_the_perfect_crystal": {"nearest_atoms": "8 Mo at 1.11–2.95 Å from the defect's middle", "host_atoms_that_moved_over_0.3_bonds": 1, "moment_added_to_the_cell_muB": 0.0, "atoms": ["Mo -0.77 0.77 0.21", "Mo 0.78 -0.77 -0.21", "Mo 0.01 -0.01 2.71", "Mo 1.29 2.21 -0.89", "Mo -0.01 0.01 -2.71", "Mo -1.29 -2.21 0.89", "Mo -2.76 -0.09 -1.02", "Mo 2.76 0.09 1.02", "Mo 1.28 2.23 1.83", "Mo -1.28 -2.23 -1.83", "Mo -1.32 2.28 -1.84", "Mo 1.32 -2.28 1.84", "Mo -2.64 -0.01 1.86", "Mo 2.65 0.01 -1.86", "Mo -1.45 2.72 1.14", "Mo 1.45 -2.73 -1.14"]}}, "notes_on_the_results": {"doubts": ["A self-interstitial's strain reaches much farther than those of the solutes on which the cells were tested. A dislocation with an edge component can absorb it as a step of climb, so the value is for one in each cell's length of line."]}, "run_times": ["PBEsol relaxation of the host alone in the dipole's cell, with a search for lower electronic states, in our DFT code (609 atoms): 175 s on one H200.", "a search of a defect's sites and shapes, with the learned potential PET-MAD, 2 runs (216 to 609 atoms): 273 to 401 s each on 16 vCPUs (AMD EPYC).", "PBEsol relaxation of the defect in the dipole's cell, with a search for lower electronic states, in our DFT code, 2 runs (610 atoms): 170 to 183 s each on one H100.", "PBEsol single point of the host alone in the dipole's cell, on a finer mesh, in our DFT code (609 atoms): 94 s on one H100.", "PBEsol single point of the defect in the dipole's cell, on a finer mesh, in our DFT code (610 atoms): 170 s on one H100.", "r²SCAN single point of the defect in the dipole's cell, with a search for lower electronic states, in our DFT code (610 atoms): 263 s on one H100.", "r²SCAN single point of the host alone in the dipole's cell, with a search for lower electronic states, in our DFT code (609 atoms): 256 s on one H100.", "RPBE single point of the defect in the dipole's cell, with a search for lower electronic states, in our DFT code (610 atoms): 148 s on one H100.", "RPBE single point of the host alone in the dipole's cell, with a search for lower electronic states, in our DFT code (609 atoms): 140 s on one H200.", "PBEsol relaxation of the host alone in the perfect supercell, with a search for lower electronic states, in our DFT code (216 atoms): 694 s on 16 vCPUs (AMD EPYC).", "PBEsol relaxation of the defect in the perfect supercell, with a search for lower electronic states, in our DFT code, 4 runs (217 atoms): 840 to 1,260 s each on 16 vCPUs (AMD EPYC).", "PBEsol single point of the host alone in the perfect supercell, on a finer mesh, in our DFT code (216 atoms): 24 s on one H100.", "PBEsol single point of the defect in the perfect supercell, on a finer mesh, in our DFT code (217 atoms): 28 s on one H200.", "r²SCAN single point of the defect in the perfect supercell, with a search for lower electronic states, in our DFT code (217 atoms): 1,388 s on 16 vCPUs (AMD EPYC).", "r²SCAN single point of the host alone in the perfect supercell, with a search for lower electronic states, in our DFT code (216 atoms): 1,395 s on 16 vCPUs (AMD EPYC).", "RPBE single point of the defect in the perfect supercell, with a search for lower electronic states, in our DFT code (217 atoms): 747 s on 16 vCPUs (AMD EPYC).", "RPBE single point of the host alone in the perfect supercell, with a search for lower electronic states, in our DFT code (216 atoms): 748 s on 16 vCPUs (AMD EPYC)."]}